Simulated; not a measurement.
{"material": "amorphous Al₇₁Si₂₄Y₅ oxide", "family": "silicate, aluminate and oxynitride glasses", "design": {"Al": 71, "Mg": 0, "Sr": 0, "La": 0, "Y": 5, "Sc": 0, "Ta": 0, "Ti": 0, "nitrogen": 0}, "nominal_atomic_percent": {"Al": 27.1, "Si": 9.16, "Y": 1.91, "O": 61.83}, "method": "One small cell of this glass, which a learned potential quenched from the melt. r²SCAN in the DFT code relaxed the atoms without spin, in a cell whose volume the potential had set, and HSE06 was run on the result. A gap lies between a cell's highest filled and lowest empty levels at Γ, so tail and defect states count. The formation energy is from the elements' crystals and O₂ and N₂ molecules, with no correction. The quench is many orders of magnitude faster than any real melt's, and the glass has no hydrogen or pores, so a deposited film may be denser or lighter. This composition may crystallise or unmix when it is really melted.", "check_against_measurements": "None of these values has been checked against measurements.", "atoms_in_the_cell": {"Al": 21, "O": 49, "Si": 8, "Y": 1}, "shows_crystalline_order": false, "formation_energy_ev_per_atom": -3.085, "r2scan_gap_ev": 4.38, "hse06_gap_ev": 5.493, "relaxation": {"converged": true, "steps": 5, "energy_change_ev": -0.06, "largest_force_left_ev_per_angstrom": 0.046}, "structure_from_the_learned_potential": {"cubic_cell_side_angstrom": 9.935, "positions_angstrom": {"Al": [[9.63, 3.355, 5.618], [4.965, 9.598, 5.599], [3.124, 2.299, 9.042], [7.39, 0.36, 9.397], [1.314, 3.065, 3.538], [7.89, 7.181, 8.823], [8.971, 5.48, 4.015], [6.528, 0.983, 2.666], [5.148, 6.111, 0.6], [9.41, 4.353, 9.719], [2.818, 8.043, 0.433], [0.034, 6.169, 7.249], [4.292, 6.865, 5.739], [5.016, 4.352, 5.926], [4.643, 0.201, 0.903], [3.075, 0.306, 3.328], [3.653, 7.66, 3.111], [9.891, 8.849, 6.643], [6.291, 6.736, 3.666], [1.434, 7.529, 4.655], [5.336, 8.166, 8.453]], "O": [[8.142, 3.862, 0.871], [6.912, 8.883, 8.508], [6.135, 6.676, 9.19], [3.028, 6.601, 4.554], [6.459, 0.337, 0.984], [7.397, 5.195, 3.11], [9.399, 5.154, 5.805], [7.16, 1.678, 8.353], [0.199, 0.398, 7.494], [2.264, 4.355, 2.776], [3.596, 6.52, 9.487], [8.435, 2.258, 6.073], [6.531, 2.728, 2.699], [5.176, 6.905, 2.227], [5.06, 8.251, 4.348], [1.137, 7.491, 6.383], [1.464, 2.681, 5.359], [1.504, 5.476, 7.98], [4.767, 0.902, 2.865], [6.163, 0.799, 6.035], [2.543, 6.809, 1.844], [1.187, 8.492, 0.103], [4.22, 8.979, 9.511], [9.655, 9.016, 2.331], [4.648, 8.255, 6.819], [0.567, 5.144, 0.959], [9.186, 0.392, 9.919], [8.834, 5.6, 8.614], [4.187, 1.815, 0.423], [7.571, 0.032, 3.594], [3.304, 4.028, 9.271], [6.187, 3.413, 6.664], [3.485, 0.701, 5.172], [9.774, 2.867, 8.8], [5.578, 4.537, 1.256], [9.75, 8.938, 4.875], [2.229, 1.762, 2.888], [3.952, 3.307, 4.941], [7.975, 7.36, 3.88], [3.314, 2.176, 7.314], [8.839, 7.654, 7.365], [1.759, 1.316, 9.467], [4.012, 5.468, 7.025], [8.531, 7.812, 0.387], [3.495, 9.091, 1.825], [0.547, 6.327, 3.445], [5.592, 5.805, 5.055], [9.639, 3.703, 3.815], [2.31, 8.778, 3.846]], "Si": [[8.697, 8.846, 3.645], [9.698, 8.837, 0.723], [3.048, 2.193, 5.757], [3.024, 5.335, 8.4], [1.447, 5.654, 2.171], [0.296, 1.318, 8.833], [7.03, 4.071, 1.945], [6.985, 2.011, 6.78]], "Y": [[4.128, 3.038, 2.267]]}}, "structure_relaxed_by_dft": {"cubic_cell_side_angstrom": 9.935, "positions_angstrom": {"Al": [[9.619, 3.35, 5.613], [4.964, 9.595, 5.607], [3.131, 2.299, 9.043], [7.399, 0.363, 9.405], [1.327, 3.077, 3.544], [7.891, 7.187, 8.818], [8.983, 5.476, 4.013], [6.534, 0.993, 2.673], [5.143, 6.104, 0.582], [9.403, 4.349, 9.697], [2.817, 8.058, 0.433], [0.02, 6.179, 7.251], [4.283, 6.857, 5.744], [5.011, 4.338, 5.944], [4.654, 0.204, 0.904], [3.065, 0.308, 3.333], [3.649, 7.654, 3.111], [9.908, 8.855, 6.65], [6.293, 6.733, 3.663], [1.44, 7.519, 4.66], [5.342, 8.171, 8.459]], "O": [[8.147, 3.843, 0.869], [6.918, 8.884, 8.519], [6.127, 6.672, 9.174], [3.03, 6.597, 4.55], [6.463, 0.342, 0.994], [7.405, 5.202, 3.099], [9.398, 5.153, 5.797], [7.172, 1.673, 8.355], [0.226, 0.41, 7.49], [2.258, 4.358, 2.754], [3.584, 6.522, 9.489], [8.414, 2.254, 6.051], [6.519, 2.742, 2.703], [5.173, 6.902, 2.222], [5.045, 8.246, 4.351], [1.15, 7.49, 6.387], [1.466, 2.69, 5.354], [1.479, 5.46, 7.995], [4.766, 0.918, 2.861], [6.147, 0.8, 6.058], [2.542, 6.813, 1.843], [1.178, 8.47, 0.099], [4.215, 8.991, 9.506], [9.646, 9.011, 2.329], [4.66, 8.24, 6.822], [0.561, 5.16, 0.94], [9.195, 0.373, 9.903], [8.816, 5.595, 8.601], [4.201, 1.819, 0.422], [7.58, 0.051, 3.615], [3.29, 4.028, 9.292], [6.183, 3.413, 6.692], [3.472, 0.695, 5.172], [9.8, 2.866, 8.787], [5.585, 4.545, 1.259], [9.76, 8.937, 4.875], [2.242, 1.778, 2.878], [3.963, 3.295, 4.936], [7.968, 7.375, 3.897], [3.312, 2.195, 7.311], [8.851, 7.662, 7.369], [1.773, 1.311, 9.476], [3.986, 5.463, 7.026], [8.524, 7.788, 0.396], [3.506, 9.098, 1.829], [0.55, 6.324, 3.439], [5.583, 5.8, 5.058], [9.639, 3.697, 3.805], [2.307, 8.772, 3.839]], "Si": [[8.702, 8.858, 3.657], [9.684, 8.817, 0.72], [3.051, 2.196, 5.759], [3.001, 5.335, 8.41], [1.442, 5.654, 2.15], [0.313, 1.314, 8.833], [7.035, 4.075, 1.935], [6.981, 2.014, 6.791]], "Y": [[4.141, 3.034, 2.259]]}}, "run_times": ["a learned potential's quench at 7 K/ps in LAMMPS, 4 melts to a run, 4 runs (398 to 401 atoms): 4,414 to 4,546 s each on 4 vCPUs (AMD EPYC).", "a learned potential's quench of 6 small cells in LAMMPS (81 atoms): 176 s on 4 vCPUs (AMD EPYC).", "r²SCAN relaxation, 6 runs (79 to 81 atoms): 12 to 42 s each on 16 vCPUs (AMD EPYC, Intel Xeon).", "r²SCAN single point, 6 runs (79 to 81 atoms): 5 to 11 s each on 16 vCPUs (AMD EPYC, Intel Xeon).", "HSE06 single point, 6 runs (79 to 81 atoms): 11 to 25 s each on 16 vCPUs (AMD EPYC)."]}